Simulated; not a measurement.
{"formula": "Ti3TaIr12", "space_group": "P4/mmm", "property": "Bader charges", "method": {"name": "r²SCAN, with Bader's analysis of the density", "program": "our DFT code", "known_error": "In our tests on over 100 crystals, our DFT code's and VASP's mean charges of an element differed by 0.01 e in the median, and by about 0.3 e at most, in perchlorates, where our DFT code's match a calculation with all the electrons."}, "notes": ["Sites are numbered by element in the order of the structure's list, and are given only where an element's atoms differ by 0.05 e or more.", "A Bader charge is not an oxidation state: in a salt it's usually smaller, and in an alloy it also counts how the atoms share the space.", "Our own script averages the atoms' charges, and gives any maximum of the density on a bond between two like atoms of a non-metal or metalloid to those atoms.", "Electrons between the atoms, as in an electride, count as an atom's unless the density has a maximum there.", "The values leave out spin–orbit coupling."], "values": {"mean_charges_e": {"Ti": 1.64, "Ta": 1.79, "Ir": -0.56}, "charges_of_unlike_sites_e": {"Ir1": -0.54, "Ir2": -0.6, "Ir3": -0.55, "Ir4": -0.56, "Ir5": -0.56}, "mean_basin_volumes_Å3": {"Ti": 8.3, "Ta": 10.9, "Ir": 16.2}}, "structure": {"cell": {"a": 3.865, "c": 15.442}, "sites": [["Ti", "1a", 0, 0, 0], ["Ti", "2g", 0, 0, 0.2472], ["Ta", "1b", 0, 0, 0.5], ["Ir", "1c", 0.5, 0.5, 0], ["Ir", "1d", 0.5, 0.5, 0.5], ["Ir", "2h", 0.5, 0.5, 0.2492], ["Ir", "4i", 0, 0.5, 0.1244], ["Ir", "4i", 0, 0.5, 0.3738]], "relaxed_in": "r²SCAN", "starting_structure": "a guess, made by putting other elements into another crystal's structure, and relaxing or resizing it with learned potentials"}, "ground_state": {"method": "r²SCAN", "program": "our DFT code", "energy_above_hull_meV_per_atom": 0, "magnetic_order": "none"}, "run_times": {"this_property": ["Our DFT code, r²SCAN single point with Bader charges (16 atoms, 864 k-points): 19 s on 16 vCPUs (AMD EPYC)."]}}